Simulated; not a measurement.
{"formula": "La2Pt2O5", "space_group": "P4_2/m", "property": "orbital make-up of the electronic states", "method": {"name": "r²SCAN, with Löwdin's projections of the states", "program": "our DFT code", "known_error": "In our tests on 61 crystals, our DFT code and VASP agreed within 0.05 eV on a centre and 1 point on a share nine times in ten, but another choice of orbitals often changes a share by 10 to 60% of itself, and typically moves a centre by 0.1 eV, or by 0.3 for an early metal's d and 0.7 for a metal's p."}, "notes": ["Our DFT code projects the states on free atoms' orbitals, made orthogonal by Löwdin's method, and our own script averages over energy, so counts and shares are approximate.", "A shell's centre is the mean energy of the middle 80% of its filled states, over all its element's atoms, and its marks are the means around their 10% and 90% points. Its count includes its share of the bonds, so a formally empty shell has one too.", "What a shell has below the lowest energy that is counted, as in the 2s bands of N, O and F, is left out, so its count can be short.", "Energies are from the valence-band top, and states are counted down to −12 eV. A shell may have gaps between its marks, so its centre is a mean and needn't be a level. Weight in a distant band can pull a mark far out, and the centre too.", "The shares of the highest filled and the lowest empty state are means over any states that are degenerate with them. Those within 0.3 eV can differ, since a flatter band nearby can outweigh that state.", "The rest of the states lies in shells that aren't named, such as most elements' outer s, or in no orbital, as between the atoms. Most metals' empty p shells aren't projected on, so their neighbours' counts and shares take in part of that weight.", "The d shell of La is wide enough to take in part of the neighbours' states, so its weight in the filled states can be too high.", "The f shell of La is empty in the free atom, so its count is mixed in from other states, and its weight in the filled states depends much on the projection.", "These states are calculated without spin–orbit coupling, which would split Pt 5d.", "The remaining notes are on the crystal's structure and ground state.", "In our tests on compounds of Rh, Ir, Pd, Pt or Au with oxygen or a halogen, the gap in r²SCAN was typically 30 to 50% narrower than HSE06's, which may itself be too wide."], "values": {"filled_shells": {"La 5d": {"electrons_per_atom": 1.2, "centre_eV": -3.63, "lower_mark_eV": -5.9, "upper_mark_eV": -1.1}, "La 4f": {"electrons_per_atom": 0.2, "centre_eV": -2.45, "lower_mark_eV": -4.8, "upper_mark_eV": -0.5}, "Pt 5d": {"electrons_per_atom": 8.3, "centre_eV": -2.4, "lower_mark_eV": -5.9, "upper_mark_eV": -0.4}, "O 2p": {"electrons_per_atom": 4.8, "centre_eV": -3.73, "lower_mark_eV": -6.2, "upper_mark_eV": -1.2}}, "shares_within_0.3_eV_of_the_valence_band_top_percent": {"Pt 5d": 59, "O 2p": 29, "La 5d": 2, "La 4f": 1, "the rest": 8}, "shares_within_0.3_eV_of_the_conduction_band_bottom_percent": {"Pt 5d": 56, "O 2p": 26, "La 5d": 4, "La 4f": 2, "the rest": 12}, "shares_of_the_highest_filled_state_percent": {"Pt 5d": 57, "O 2p": 34, "La 4f": 1, "La 5d": 1, "the rest": 7}, "shares_of_the_lowest_empty_state_percent": {"Pt 5d": 58, "O 2p": 21, "La 5d": 6, "La 4f": 2, "the rest": 13}}, "structure": {"cell": {"a": 6.752, "c": 5.601}, "sites": [["La", "4j", 0.1065, 0.2615, 0], ["Pt", "4j", 0.4024, 0.6918, 0], ["O", "2e", 0, 0, 0.25], ["O", "8k", 0.2004, 0.5929, 0.2429]], "relaxed_in": "r²SCAN", "starting_structure": "a guess, made by putting other elements into another crystal's structure, and relaxing or resizing it with learned potentials"}, "ground_state": {"method": "r²SCAN", "program": "our DFT code", "energy_above_hull_meV_per_atom": 0, "magnetic_order": "none"}, "run_times": {"this_property": ["Our DFT code, r²SCAN single point with density of states (18 atoms, 80 k-points, 640-point k-mesh for the density of states): 24 s on 16 vCPUs (AMD EPYC)."]}}